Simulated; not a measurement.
{"material": "R-3m Bi₂Te₂Se(0001) on C2/m Ga₄GeO₈(20-1)", "family": "junctions of semiconductors and insulators", "design": {"substrate": "Ga4GeO8", "film": "Bi2Te2Se", "fit": 1}, "method": "One abrupt interface between two stoichiometric slabs in vacuum, at 0 K, with the film strained to the substrate. Indices are on the axes of each space group's standard setting. Each crystal was relaxed beforehand in r²SCAN+rVV10 in VASP. The learned potential PET-MAD ranked its faces and endings, and with D3 chose the arrangement, and but for magnetic metals and some other magnets set the film's thinning and inner displacements and each slab's far face, which DFT holds as they are. r²SCAN+rVV10 in our DFT code (PAW, 480 eV, dipole correction) relaxed up to 6 Å on each side of the interface, and the same atoms of each slab alone, for up to three pairs of endings. The values are those of the pair with the highest work of separation less the cost of its two cuts, which is the potential's less what the bare slabs gain in DFT. Band edges are those of the unstrained bulk crystals in HSE06, plus any spin–orbit shift, lined up by the atoms' potentials in each slab's middle, and followed to the interface along any field there. The spin–orbit shifts of Bi₂Te₂Se are HSE06's own, on that build. They're how far the whole zone's edges move, against the mean potential, when the coupling is turned on. The spin–orbit shifts of Ga₄GeO₈ are from r²SCAN in VASP.", "check_against_measurements": {"summary": "The valence offsets were compared with published measurements on 103 pairs, whatever face was measured, and the conduction offsets on 40, many of them derived from measured gaps. They were 0.91 and 0.93 eV off (root mean square). Half of the valence offsets were within 0.38 eV, but 19 missed by over 1 eV, and the worst by 3.9 eV. Sorted afterwards, those with a face that is said to be made neutral by a partly filled plane, or with a warning of a field, did no better than predicting no change, and those with a gap of over 6 eV were about 1.2 eV off. The work and the dipole are unchecked. About a fifth of the library was added after this comparison: most of its magnets, ordered alloys and semimetals, every crystal of over 24 atoms, and those with Pr, Nd or a noble gas.", "properties": {"valence offset": {"bar": "missed, with a mean error in a change of 0.92 eV, against a bar of 0.35 and 1.76 for predicting no change", "least_change_taken_as_resolved": "0.95 eV"}, "conduction offset": {"bar": "missed, with a mean error in a change of 0.70 eV, against a bar of 0.35 and 1.42 for predicting no change", "least_change_taken_as_resolved": "0.95 eV"}}}, "known_limit": "Our DFT code often warns that a k-mesh, which is shifted off Γ, lacks the crystal's symmetry. For 107 bulk crystals with that warning, the HSE06 gaps were within 0.1 eV of VASP's. Its effect on the slabs is untested.", "warnings": ["Nothing tests how far the two crystals would react in time, or whether this interface could be grown. Other faces, endings or oxygen contents can give very different values."], "caution": "Some of these results are doubtful; see the notes after them.", "substrate": {"formula": "Ga4GeO8", "space_group": "C2/m", "lattice_lengths_A": [12.183, 3.007, 9.402], "face": "(20-1)", "cells_in_the_ending": 1, "outer_planes_before_relaxing": "O, Ga at 1.0 Å, GaO₂ at 2.2 Å, O at 2.6 Å", "on_the_relaxed_bare_face": "each element's outermost atom lies at a depth of 0.0 Å for O, 0.9 Å for Ga and 3.1 Å for Ge", "hse06_gap_eV": 4.25, "r2scan_rvv10_gap_without_spin_orbit_coupling_eV": 3.02, "spin_orbit_coupling_included": true, "bare_ionisation_energy_eV": 10.05, "bare_electron_affinity_eV": 5.8}, "film": {"formula": "Bi2Te2Se", "space_group": "R-3m", "lattice_lengths_A": [4.306, 4.306, 30.945], "face": "(0001)", "cells_in_the_ending": 1, "outer_planes_before_relaxing": "Te, Bi at 1.8 Å", "on_the_relaxed_bare_face": "each element's outermost atom lies at a depth of 0.0 Å for Te, 1.7 Å for Bi and 3.4 Å for Se", "note": "The lattice lengths are the unstrained crystal's, and the bare levels the strained film's.", "hse06_gap_eV": 0.24, "r2scan_rvv10_gap_without_spin_orbit_coupling_eV": 0.54, "spin_orbit_coupling_included": true, "bare_ionisation_energy_eV": 5.53, "bare_electron_affinity_eV": 5.29}, "fit": "4 cells of Bi₂Te₂Se(0001) on 3 of Ga₄GeO₈(20-1), with [1-210] along [132], in 69.6 Å² and 177 atoms; the film is strained by +4.8% and +3.5% in the plane and −4.5% along its normal", "values": {"valence_offset_eV": 4.15, "conduction_offset_eV": 0.14, "work_of_separation_J_per_m2": 0.23, "shortest_distance_across_A": 3.15, "interface_dipole_eV": -0.37, "alignment": "between types I and II, as the two conduction edges are nearly level"}, "standard_errors": {"valence_offset_eV": 0.2, "conduction_offset_eV": 0.2, "interface_dipole_eV": 0.2}, "definitions": {"valence_offset_eV": "The film's valence edge less the substrate's.", "conduction_offset_eV": "The film's conduction edge less the substrate's.", "work_of_separation_J_per_m2": "The energy to part the interface into two relaxed slabs, with the film still strained.", "shortest_distance_across_A": "The shortest distance between an atom of the substrate and one of the film.", "interface_dipole_eV": "How far joining raises the film's levels against the substrate's, from where a common vacuum level puts them.", "standard_errors": "Rough allowances for tied endings, a field in a slab, charge in r²SCAN's bands or a semimetal's gap on the k-mesh. They aren't statistical, and leave out the method's own error."}, "search": ["the learned potential PET-MAD, with D3's dispersion, relaxed 32 placings, and has a work of separation of 0.34 J/m² for this one", "Ga₄GeO₈ ends, before relaxing and in one cell of its face, in O, Ga at 1.0 Å, GaO₂ at 2.2 Å, O at 2.6 Å", "Bi₂Te₂Se ends, before relaxing and in one cell of its face, in Te, Bi at 1.8 Å"], "other_endings": [], "bonding": "shortest distance across 3.15 Å (Te–O, the film's atom first); contacts within 1.17 times their covalent radii and 0.7 Å of both atoms' shortest: none", "structure": {"cell_A": [[-4.511, -7.718, 0.0], [4.511, -7.718, 0.0], [0.0, 0.0, 60.48]], "symbols": "O Ga O O Ga O Ge O Ga O O Ga O O Ga O O Ga O Ge O Ga O O Ga O O Ga O O Ga O Ge O Ga O O Ga O O Ga O O Ga O Ge O Ga O O Ga O O Ga O O Ga O Ge O Ga O O Ga O O Ga O O Ga O Ge O Ga O O Ga O O Ga O O Ga O Ge O Ga O O Ga O O Ga O O Ga O Ge O Ga O O Ga O O Ga O O Ga O Ge O Ga O O Ga O Te Bi Se Bi Te Te Bi Se Bi Te Te Bi Se Bi Te Te Bi Se Bi Te Te Bi Se Bi Te Te Bi Se Bi Te Te Bi Se Bi Te Te Bi Se Bi Te Te Bi Se Bi Te Te Bi Se Bi Te Te Bi Se Bi Te Te Bi Se Bi Te", "substrate_atoms": 117, "positions_from_the_learned_potential_A": [[-1.5, -6.62, 6.51], [0.0, -6.8, 7.39], [3.0, -8.34, 8.54], [-0.0, -5.35, 8.75], [-1.51, -4.06, 8.97], [-0.0, -2.87, 8.87], [-0.0, -1.13, 9.61], [-1.51, -7.18, 10.43], [-0.0, -6.05, 10.69], [-1.5, -4.61, 10.84], [3.01, -9.4, 10.77], [-1.5, -3.09, 11.94], [0.0, -6.18, 12.63], [0.0, -3.14, 12.97], [-1.5, -6.27, 13.66], [0.0, -0.1, 14.67], [-1.5, -4.78, 14.8], [0.0, -3.41, 14.89], [3.01, -9.98, 15.21], [3.01, -8.25, 15.83], [0.0, -6.53, 16.46], [-1.5, -5.38, 16.78], [0.0, -4.01, 16.87], [-0.0, -0.98, 17.0], [-0.0, -2.52, 18.01], [-1.5, -5.65, 18.7], [-1.5, -2.61, 19.03], [0.0, -5.71, 19.71], [-0.0, -7.12, 20.9], [-0.0, -4.2, 20.84], [-1.51, -2.75, 20.95], [-0.0, -1.63, 21.27], [-1.5, -7.67, 22.05], [-1.5, -5.94, 22.81], [-0.0, -4.75, 22.7], [-1.52, -3.46, 22.94], [3.02, -8.17, 23.14], [3.01, -9.72, 24.23], [-0.0, -2.25, 25.14], [1.5, -6.62, 6.51], [3.01, -6.8, 7.39], [-3.01, -8.34, 8.54], [3.01, -5.35, 8.75], [1.5, -4.06, 8.97], [-1.51, -10.58, 8.87], [-1.51, -8.85, 9.61], [1.5, -7.18, 10.43], [3.0, -6.05, 10.69], [1.5, -4.61, 10.84], [-3.01, -9.4, 10.77], [1.5, -3.09, 11.94], [3.01, -6.18, 12.63], [-1.5, -10.86, 12.97], [1.5, -6.27, 13.66], [-1.5, -7.81, 14.67], [1.5, -4.78, 14.8], [-1.5, -11.13, 14.89], [-3.01, -9.98, 15.21], [-3.01, -8.25, 15.83], [3.01, -6.53, 16.46], [1.5, -5.38, 16.78], [-1.5, -11.73, 16.87], [-1.5, -8.69, 17.0], [-1.5, -10.24, 18.01], [1.5, -5.65, 18.7], [1.5, -2.61, 19.03], [3.01, -5.71, 19.71], [3.01, -7.12, 20.91], [-1.5, -11.92, 20.84], [1.5, -2.75, 20.95], [-1.51, -9.35, 21.27], [1.5, -7.67, 22.05], [1.51, -5.94, 22.81], [-1.5, -12.47, 22.69], [1.51, -3.46, 22.93], [-3.01, -8.17, 23.14], [-3.01, -9.73, 24.23], [-1.5, -9.83, 25.16], [-0.0, -14.33, 6.51], [-3.01, -6.8, 7.39], [-0.0, -8.34, 8.54], [-3.01, -5.35, 8.75], [-0.0, -11.78, 8.97], [1.5, -10.58, 8.87], [1.5, -8.85, 9.61], [-0.0, -14.9, 10.43], [-3.01, -6.05, 10.69], [0.0, -12.32, 10.84], [-0.0, -9.4, 10.77], [0.0, -10.81, 11.94], [-3.01, -6.18, 12.63], [1.5, -10.86, 12.97], [0.0, -13.99, 13.66], [1.5, -7.81, 14.67], [0.0, -12.5, 14.8], [1.5, -11.13, 14.89], [-0.0, -9.98, 15.21], [-0.0, -8.25, 15.83], [-3.01, -6.53, 16.46], [0.0, -13.1, 16.78], [1.5, -11.73, 16.87], [1.5, -8.69, 17.0], [1.5, -10.24, 18.01], [0.0, -13.36, 18.7], [0.0, -10.33, 19.03], [-3.01, -5.71, 19.71], [-3.01, -7.12, 20.91], [1.5, -11.92, 20.84], [-0.0, -10.47, 20.96], [1.5, -9.35, 21.27], [0.0, -15.39, 22.05], [0.0, -13.66, 22.81], [1.5, -12.47, 22.69], [0.0, -11.17, 22.95], [-0.0, -8.16, 23.13], [0.0, -9.7, 24.23], [1.51, -9.78, 25.17], [-0.22, -13.15, 53.97], [2.03, -6.71, 52.31], [2.04, -4.13, 50.53], [2.03, -9.25, 48.79], [2.03, -6.67, 47.12], [2.03, -4.13, 44.13], [2.03, -9.26, 42.46], [2.03, -6.68, 40.7], [2.03, -4.11, 38.94], [-0.22, -5.38, 37.27], [2.03, -6.7, 34.28], [2.03, -4.12, 32.61], [-0.21, -13.06, 30.92], [2.03, -6.63, 29.1], [2.03, -4.12, 27.42], [-2.47, -9.29, 53.97], [-0.22, -2.85, 52.31], [4.29, -7.98, 50.53], [-0.22, -5.39, 48.79], [-0.22, -2.81, 47.12], [4.29, -7.99, 44.13], [-0.23, -5.4, 42.46], [-0.23, -2.83, 40.7], [4.29, -7.97, 38.94], [2.03, -9.24, 37.27], [-0.23, -2.84, 34.28], [4.29, -7.98, 32.61], [-2.48, -9.31, 30.88], [-0.22, -2.8, 29.04], [4.28, -7.88, 27.47], [2.04, -9.29, 53.97], [-0.22, -10.56, 52.31], [-0.22, -7.98, 50.53], [-0.22, -13.11, 48.79], [-0.22, -10.53, 47.12], [-0.23, -7.99, 44.13], [-0.23, -13.12, 42.46], [-0.23, -10.54, 40.7], [-0.22, -7.97, 38.94], [-2.48, -9.24, 37.27], [-0.23, -10.56, 34.28], [-0.23, -7.98, 32.61], [2.04, -9.29, 30.88], [-0.22, -10.52, 29.03], [-0.2, -7.88, 27.46], [-0.22, -5.43, 53.97], [-2.48, -6.71, 52.31], [2.04, -11.84, 50.53], [-2.48, -9.25, 48.79], [-2.48, -6.67, 47.12], [2.03, -11.84, 44.13], [-2.48, -9.26, 42.46], [-2.48, -6.68, 40.7], [2.03, -11.83, 38.94], [-0.22, -13.1, 37.27], [-2.48, -6.7, 34.28], [2.03, -11.83, 32.61], [-0.23, -5.35, 30.92], [-2.47, -6.63, 29.09], [2.04, -11.84, 27.41]], "relaxed_positions_A": [[-1.5, -6.62, 6.51], [0.0, -6.8, 7.39], [3.0, -8.34, 8.54], [-0.0, -5.35, 8.75], [-1.51, -4.06, 8.97], [-0.0, -2.87, 8.87], [-0.0, -1.13, 9.61], [-1.51, -7.18, 10.43], [-0.0, -6.05, 10.69], [-1.5, -4.61, 10.84], [3.01, -9.4, 10.77], [-1.5, -3.09, 11.94], [0.0, -6.18, 12.63], [0.0, -3.14, 12.97], [-1.5, -6.27, 13.66], [0.0, -0.1, 14.67], [-1.5, -4.78, 14.8], [0.0, -3.41, 14.89], [3.01, -9.98, 15.21], [3.01, -8.25, 15.83], [0.0, -6.53, 16.46], [-1.5, -5.38, 16.78], [0.0, -4.01, 16.87], [0.0, -0.98, 17.0], [0.0, -2.52, 18.01], [-1.5, -5.65, 18.7], [-1.5, -2.61, 19.03], [-0.0, -5.71, 19.72], [0.0, -7.13, 20.88], [-0.0, -4.2, 20.83], [-1.5, -2.75, 20.97], [0.0, -1.62, 21.23], [-1.5, -7.67, 22.05], [-1.51, -5.93, 22.78], [-0.0, -4.73, 22.71], [-1.52, -3.44, 22.91], [3.02, -8.17, 23.11], [3.01, -9.71, 24.25], [0.0, -2.34, 25.09], [1.5, -6.62, 6.51], [3.01, -6.8, 7.39], [-3.01, -8.34, 8.54], [3.01, -5.35, 8.75], [1.5, -4.06, 8.97], [-1.51, -10.58, 8.87], [-1.51, -8.85, 9.61], [1.5, -7.18, 10.43], [3.0, -6.05, 10.69], [1.5, -4.61, 10.84], [-3.01, -9.4, 10.77], [1.5, -3.09, 11.94], [3.01, -6.18, 12.63], [-1.5, -10.86, 12.97], [1.5, -6.27, 13.66], [-1.5, -7.81, 14.67], [1.5, -4.78, 14.8], [-1.5, -11.13, 14.89], [-3.01, -9.98, 15.21], [-3.01, -8.25, 15.83], [3.01, -6.53, 16.46], [1.5, -5.38, 16.78], [-1.5, -11.73, 16.87], [-1.5, -8.69, 17.0], [-1.5, -10.24, 18.01], [1.5, -5.65, 18.7], [1.5, -2.61, 19.03], [3.01, -5.71, 19.72], [3.01, -7.13, 20.88], [-1.5, -11.92, 20.83], [1.5, -2.75, 20.97], [-1.5, -9.34, 21.23], [1.5, -7.67, 22.05], [1.5, -5.93, 22.78], [-1.5, -12.46, 22.71], [1.51, -3.45, 22.9], [-3.01, -8.18, 23.12], [-3.01, -9.73, 24.24], [-1.51, -9.86, 25.13], [-0.0, -14.33, 6.51], [-3.01, -6.8, 7.39], [-0.0, -8.34, 8.54], [-3.01, -5.35, 8.75], [-0.0, -11.78, 8.97], [1.5, -10.58, 8.87], [1.5, -8.85, 9.61], [-0.0, -14.9, 10.43], [-3.01, -6.05, 10.69], [0.0, -12.32, 10.84], [-0.0, -9.4, 10.77], [0.0, -10.81, 11.94], [-3.01, -6.18, 12.63], [1.5, -10.86, 12.97], [0.0, -13.99, 13.66], [1.5, -7.81, 14.67], [0.0, -12.5, 14.8], [1.5, -11.13, 14.89], [0.0, -9.98, 15.21], [0.0, -8.25, 15.83], [-3.01, -6.53, 16.46], [0.0, -13.1, 16.78], [1.5, -11.73, 16.87], [1.5, -8.69, 17.0], [1.5, -10.24, 18.01], [0.0, -13.36, 18.7], [0.0, -10.33, 19.03], [-3.01, -5.71, 19.72], [-3.01, -7.13, 20.89], [1.5, -11.91, 20.83], [0.0, -10.47, 20.97], [1.5, -9.34, 21.24], [0.0, -15.39, 22.05], [0.0, -13.65, 22.77], [1.5, -12.46, 22.71], [0.0, -11.16, 22.93], [-0.0, -8.16, 23.1], [0.0, -9.68, 24.25], [1.51, -9.77, 25.15], [-0.22, -13.17, 54.0], [2.04, -6.73, 52.34], [2.04, -4.15, 50.57], [2.03, -9.28, 48.82], [2.03, -6.69, 47.15], [2.03, -4.15, 44.16], [2.03, -9.29, 42.5], [2.03, -6.71, 40.73], [2.03, -4.13, 38.97], [-0.22, -5.41, 37.3], [2.03, -6.72, 34.31], [2.03, -4.14, 32.64], [-0.21, -13.07, 30.89], [2.03, -6.66, 29.14], [2.03, -4.17, 27.42], [-2.47, -9.32, 54.0], [-0.22, -2.87, 52.34], [4.29, -8.01, 50.57], [-0.22, -5.42, 48.82], [-0.22, -2.84, 47.15], [4.29, -8.01, 44.16], [-0.22, -5.43, 42.5], [-0.22, -2.85, 40.73], [4.29, -7.99, 38.97], [2.03, -9.27, 37.3], [-0.22, -2.87, 34.31], [4.29, -8.0, 32.64], [-2.48, -9.34, 30.85], [-0.22, -2.83, 29.07], [4.28, -7.89, 27.47], [2.04, -9.32, 54.0], [-0.22, -10.59, 52.34], [-0.22, -8.01, 50.57], [-0.22, -13.14, 48.82], [-0.22, -10.55, 47.15], [-0.22, -8.01, 44.16], [-0.22, -13.14, 42.5], [-0.22, -10.57, 40.73], [-0.22, -7.99, 38.97], [-2.48, -9.27, 37.3], [-0.22, -10.58, 34.31], [-0.22, -8.0, 32.64], [2.04, -9.33, 30.86], [-0.22, -10.55, 29.07], [-0.21, -7.89, 27.47], [-0.22, -5.46, 54.0], [-2.47, -6.73, 52.34], [2.04, -11.87, 50.57], [-2.48, -9.28, 48.82], [-2.48, -6.69, 47.15], [2.03, -11.87, 44.16], [-2.48, -9.29, 42.5], [-2.48, -6.71, 40.73], [2.03, -11.85, 38.97], [-0.22, -13.13, 37.3], [-2.48, -6.72, 34.31], [2.03, -11.86, 32.64], [-0.23, -5.35, 30.89], [-2.47, -6.65, 29.13], [2.03, -11.89, 27.41]], "largest_force_eV_per_A": 0.014}, "notes_on_the_results": {"warnings": ["Spin–orbit coupling may close or invert Bi₂Te₂Se's gap, so its edges may be out by a few tenths of an eV.", "In r²SCAN's narrower gaps the two crystals' bands overlap, so charge that passes between them may make the offsets too small.", "The comparison with measurements had no search of the whole zone, and took every spin–orbit shift from r²SCAN, so it doesn't test how the edges of Bi₂Te₂Se are found here."]}, "run_times": ["structure search with the learned potential PET-MAD and D3 (177 atoms): 413 s on 16 vCPUs (AMD EPYC).", "r²SCAN+rVV10 potentials and edges of a bulk crystal in our DFT code, 2 runs (5 to 13 atoms): 8 to 10 s each on 16 vCPUs (AMD EPYC, Intel Xeon).", "HSE06 band edges of a bulk crystal in our DFT code, 2 runs (5 to 13 atoms): 10 to 13 s each on 16 vCPUs (AMD EPYC, Intel Xeon).", "r²SCAN+rVV10 relaxation of a slab in our DFT code, 3 runs (60 to 177 atoms): 24 to 418 s each on 16 vCPUs (AMD EPYC, Intel Xeon).", "r²SCAN+rVV10 single point of a slab in our DFT code (177 atoms): 339 s on 60 vCPUs (Intel Xeon).", "r²SCAN+rVV10 single point of a slab in our DFT code, 2 runs (60 to 117 atoms): 75 to 350 s each on 16 vCPUs (AMD EPYC, Intel Xeon).", "HSE06 band edges of Ga₄GeO₈, at listed points and over the zone, in our DFT code (13 atoms): 13 s on 16 vCPUs (AMD EPYC).", "HSE06 band edges of Bi₂Te₂Se, at listed points and over the zone, in our DFT code (5 atoms): 17 s on 16 vCPUs (Intel Xeon).", "HSE06 band edges of Bi₂Te₂Se over the zone, without and with spin–orbit coupling, each started from r²SCAN, in our DFT code (5 atoms): 172 s on 16 vCPUs (Intel Xeon)."]}